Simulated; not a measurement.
{"formula": "HfVAt6", "space_group": "P-31m", "property": "effective masses", "method": {"name": "r²SCAN+rVV10 without spin–orbit coupling or phonons, as the bare bands' conductivity masses, averaged over each edge's carriers at 300 K", "program": "The DFT code and BoltzTraP2 26.3.1"}, "notes": ["A carrier's mass is the harmonic mean over directions.", "The distance to the next band is the least at one k-point, among the states within 0.1 eV of the edge.", "Spin–orbit coupling on its heavy atoms can change the masses markedly.", "Spin–orbit coupling splits a degenerate valence top, and can make the holes' density-of-states mass lighter.", "The moments are held in their order, which a real crystal may have lost at 300 K. Another order, even of nearly the same energy, can halve or double a heavy mass.", "The remaining notes are on the crystal's structure and ground state.", "Nearly all the compounds of At from which the hull is built are copies of like elements' compounds, so a missing competing phase is likelier than usual.", "Spin–orbit coupling, left out unless a result names it, is strong in At. In our r²SCAN tests it raised four astatides' formation energies by 0.2 eV per At atom, lowered KAtF₄'s by as much, and narrowed the astatides' gaps by up to 0.9 eV.", "Without a U, the gap in r²SCAN+rVV10 of a compound with moments on an open d shell can be several times too narrow.", "With spin–orbit coupling a gap in r²SCAN+rVV10 is usually too narrow, so it needn't be nearer the real one than the gap without.", "r²SCAN+rVV10 can choose the wrong magnetic order, or give one to a crystal that really has none."], "caution": "Some of these results are doubtful; see the notes after them.", "values": {"electron_mass_mₑ": 1.7, "electron_masses_by_direction_mₑ": {"in the ab plane": 3.6, "along c": 0.82}, "electron_density_of_states_mass_mₑ": 1.7, "effective_density_of_conduction_states_at_300_K_per_cm3": 5.6e+19, "distance_to_the_next_conduction_band_of_its_spin_eV": 0.27, "hole_mass_mₑ": 9.5, "hole_masses_by_direction_mₑ": {"in the ab plane": 9.2, "along c": 10}, "hole_density_of_states_mass_mₑ": 13, "effective_density_of_valence_states_at_300_K_per_cm3": 1.1e+21, "distance_to_the_next_valence_band_of_its_spin_eV": 0.0}, "structure": {"cell": {"a": 7.357, "c": 6.821}, "sites": [["Hf", "1a", 0, 0, 0], ["V", "1b", 0, 0, 0.5], ["At", "6k", 0.3238, 0, 0.2523]], "relaxed_in": "r²SCAN+rVV10", "starting_structure": "a guess, made by putting other elements into another crystal's structure, with its cell estimated from like compounds, by learned potentials and a fit to DFT's volumes"}, "ground_state": {"method": "r²SCAN+rVV10", "program": "dft", "energy_above_hull_meV_per_atom": 0, "magnetic_order": "antiferromagnetic"}, "notes_on_the_results": {"notes": ["Two bands of one spin meet at the valence top, to within 5 meV.", "The magnetic cell is twice as large as the crystal's primitive cell. That folds the bands, so the next band can be the same one, brought from another wavevector.", "The remaining notes are on the crystal's structure and ground state.", "The ground state's band edges weren't searched for again with spin–orbit coupling, so its gap with that may be too wide."], "on_the_method": {"known_error": "We have no test on magnets or on bands as narrow as its holes', whose masses depend strongly on the functional, and whose real carriers often hop as small polarons."}}, "run_times": {"this_property": ["r²SCAN+rVV10 single point with band energies, 5 runs (16 atoms, 75 k-points, spin-polarised): from 64 s (bands at 17 k-points) to 9.8 min (bands at 320 k-points) on 16 vCPUs (Intel Xeon), summing to 27 min.", "BoltzTraP2, band interpolation and Boltzmann transport (16 atoms, 18 bands, 350 irreducible k-points): 4 s on 4 vCPUs (Intel Xeon).", "Together these used 7.2 vCPU-hours."]}}